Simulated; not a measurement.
{"material": "amorphous Si₆₉Ta₂₁Ti₁₀ oxynitride with 29% N", "family": "silicate, aluminate and oxynitride glasses", "design": {"Al": 0, "Mg": 0, "Sr": 0, "La": 0, "Y": 0, "Sc": 0, "Ta": 21, "Ti": 10, "nitrogen": 29}, "nominal_atomic_percent": {"Si": 24.31, "Ta": 7.4, "Ti": 3.52, "O": 45.99, "N": 18.78}, "method": "One small cell of this glass, which a learned potential quenched from the melt. r²SCAN in the DFT code relaxed the atoms without spin, in a cell whose volume the potential had set, and HSE06 was run on the result. A gap lies between a cell's highest filled and lowest empty levels at Γ, so tail and defect states count. The formation energy is from the elements' crystals and O₂ and N₂ molecules, with no correction. The quench is many orders of magnitude faster than any real melt's, and the glass has no hydrogen or pores, so a deposited film may be denser or lighter. This composition may crystallise, unmix or lose nitrogen when it is really melted.", "check_against_measurements": "None of these values has been checked against measurements.", "atoms_in_the_cell": {"N": 16, "O": 37, "Si": 20, "Ta": 6, "Ti": 3}, "shows_crystalline_order": false, "formation_energy_ev_per_atom": -2.284, "r2scan_gap_ev": 2.515, "hse06_gap_ev": 3.474, "relaxation": {"converged": true, "steps": 7, "energy_change_ev": -0.219, "largest_force_left_ev_per_angstrom": 0.053}, "structure_from_the_learned_potential": {"cubic_cell_side_angstrom": 10.458, "positions_angstrom": {"N": [[1.861, 4.304, 10.035], [5.757, 7.091, 0.497], [4.764, 4.466, 10.239], [2.047, 8.463, 3.304], [7.499, 5.317, 9.479], [7.84, 0.357, 8.595], [10.323, 6.347, 3.663], [0.983, 7.223, 5.813], [5.771, 1.279, 6.817], [10.377, 0.913, 4.93], [6.054, 3.703, 4.19], [7.718, 4.966, 2.67], [10.334, 6.465, 9.617], [9.832, 3.738, 9.01], [7.838, 8.059, 9.317], [10.055, 9.469, 9.762]], "O": [[7.923, 10.092, 5.165], [5.669, 6.88, 8.131], [8.412, 4.925, 5.184], [3.486, 8.055, 7.107], [9.316, 5.775, 7.35], [10.096, 4.407, 1.186], [0.578, 2.626, 3.305], [5.887, 6.082, 4.697], [5.496, 9.351, 8.568], [6.985, 3.138, 0.684], [5.278, 1.923, 2.501], [3.181, 2.589, 1.135], [2.749, 1.403, 6.093], [10.059, 0.273, 2.241], [2.086, 6.068, 7.975], [2.944, 0.681, 3.039], [3.537, 2.385, 8.922], [4.071, 5.407, 2.609], [0.514, 2.0, 0.299], [8.019, 7.548, 5.531], [8.377, 1.978, 3.134], [9.76, 9.556, 6.976], [3.263, 5.996, 5.485], [10.43, 1.24, 8.24], [6.46, 2.9, 8.658], [2.688, 6.743, 0.053], [0.534, 3.179, 6.466], [6.688, 8.564, 3.413], [2.136, 9.919, 0.961], [8.448, 2.406, 7.028], [4.353, 9.123, 2.021], [10.033, 8.799, 4.411], [9.098, 7.489, 1.225], [5.755, 8.682, 6.008], [6.664, 9.868, 0.483], [4.237, 3.801, 6.241], [3.159, 3.09, 3.872]], "Si": [[3.36, 3.425, 10.183], [2.445, 6.873, 6.6], [9.17, 5.314, 8.885], [7.115, 1.707, 7.719], [9.923, 2.696, 7.656], [0.35, 3.602, 10.431], [6.421, 3.98, 9.868], [9.39, 7.859, 10.11], [1.614, 5.973, 9.527], [6.93, 9.573, 9.353], [7.017, 8.729, 5.0], [5.074, 8.244, 7.417], [9.487, 10.363, 8.352], [7.1, 5.08, 4.265], [9.532, 9.949, 5.408], [6.645, 6.816, 9.466], [2.851, 9.573, 2.447], [3.666, 2.096, 2.614], [0.856, 7.768, 4.131], [9.887, 1.46, 3.369]], "Ta": [[6.914, 2.999, 2.58], [9.522, 6.457, 5.612], [4.371, 4.835, 4.464], [4.203, 2.192, 7.108], [0.484, 0.178, 0.617], [1.392, 2.248, 5.058]], "Ti": [[4.228, 6.015, 0.848], [6.019, 8.63, 1.691], [9.348, 5.824, 2.137]]}}, "structure_relaxed_by_dft": {"cubic_cell_side_angstrom": 10.458, "positions_angstrom": {"N": [[1.912, 4.351, 10.077], [5.772, 7.095, 0.519], [4.806, 4.488, 10.271], [2.033, 8.424, 3.291], [7.542, 5.346, 9.516], [7.829, 0.373, 8.578], [10.248, 6.347, 3.666], [0.981, 7.193, 5.81], [5.778, 1.361, 6.809], [10.385, 0.864, 4.896], [6.034, 3.672, 4.197], [7.69, 4.948, 2.672], [10.362, 6.489, 9.631], [9.886, 3.763, 8.996], [7.842, 8.083, 9.321], [10.037, 9.492, 9.786]], "O": [[7.932, 10.096, 5.194], [5.694, 6.882, 8.127], [8.384, 4.937, 5.215], [3.49, 8.043, 7.11], [9.322, 5.818, 7.363], [10.096, 4.414, 1.176], [0.575, 2.594, 3.292], [5.864, 6.066, 4.698], [5.491, 9.349, 8.565], [7.028, 3.146, 0.704], [5.266, 1.906, 2.471], [3.2, 2.572, 1.112], [2.735, 1.283, 6.045], [10.051, 0.274, 2.206], [2.101, 6.043, 7.971], [2.926, 0.657, 3.022], [3.586, 2.426, 8.917], [4.074, 5.416, 2.603], [0.587, 2.045, 0.289], [7.963, 7.567, 5.554], [8.362, 1.943, 3.185], [9.776, 9.552, 6.997], [3.264, 5.988, 5.474], [10.43, 1.236, 8.264], [6.514, 2.939, 8.679], [2.722, 6.804, 0.022], [0.565, 3.111, 6.45], [6.672, 8.608, 3.414], [2.085, 9.898, 0.956], [8.476, 2.421, 7.019], [4.321, 9.098, 1.987], [10.009, 8.749, 4.451], [9.081, 7.506, 1.247], [5.737, 8.718, 6.009], [6.64, 9.879, 0.479], [4.17, 3.744, 6.199], [3.133, 3.053, 3.841]], "Si": [[3.4, 3.441, 10.186], [2.439, 6.86, 6.599], [9.206, 5.343, 8.891], [7.125, 1.749, 7.715], [9.944, 2.693, 7.661], [0.395, 3.645, 10.443], [6.472, 3.993, 9.898], [9.385, 7.871, 10.146], [1.654, 6.014, 9.527], [6.916, 9.589, 9.347], [6.988, 8.758, 4.994], [5.077, 8.235, 7.413], [9.474, 10.361, 8.366], [7.078, 5.041, 4.273], [9.536, 9.925, 5.431], [6.656, 6.831, 9.471], [2.823, 9.541, 2.448], [3.658, 2.066, 2.589], [0.849, 7.725, 4.138], [9.876, 1.455, 3.354]], "Ta": [[6.894, 2.976, 2.593], [9.466, 6.476, 5.598], [4.357, 4.835, 4.446], [4.153, 2.153, 7.083], [0.486, 0.228, 0.592], [1.424, 2.17, 5.036]], "Ti": [[4.226, 6.039, 0.854], [6.002, 8.654, 1.683], [9.309, 5.815, 2.134]]}}, "run_times": ["a learned potential's quench at 7 K/ps in LAMMPS, 4 melts to a run, 4 runs (400 to 403 atoms): 3,385 to 4,172 s each on 4 vCPUs (AMD EPYC).", "a learned potential's quench of 6 small cells in LAMMPS (82 atoms): 286 s on 4 vCPUs (AMD EPYC).", "r²SCAN relaxation, 6 runs (77 to 82 atoms): 43 to 159 s each on 16 vCPUs (Intel Xeon).", "r²SCAN single point, 6 runs (77 to 82 atoms): 9 to 13 s each on 16 vCPUs (Intel Xeon).", "HSE06 single point, 6 runs (77 to 82 atoms): 20 to 73 s each on 16 vCPUs (Intel Xeon)."]}